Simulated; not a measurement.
{"title": "Electromigration barriers: the Al antisite with a vacancy in PtAl", "crystal": {"formula": "PtAl", "structure": "B20", "space group": "P2_13 (198)", "r²SCAN conventional cell's edges in Å, and its angles": [4.88, 4.88, 4.88, 90.0, 90.0, 90.0]}, "method": "Plane-wave PAW DFT in our DFT code, in a periodic cell of 128 sites, at the perfect crystal's lattice at 0 K, with no spin–orbit coupling or zero-point energy. The learned potential PET-MAD proposed the starting structures, and gives none of the values. Structures and vibrations are r²SCAN's, without spin, with 0.25 eV of Gaussian smearing and k-points about 0.23 Å⁻¹ apart. Energies are single points on an interpolated mesh that is three times as fine, extrapolated from 0.15 eV of smearing to none, each with a search for lower electronic and magnetic states at 0.32 Å⁻¹. PBEsol and RPBE take those structures, scaled to their own volumes of the crystal. The smooth cutoff's middle is 570 eV in r²SCAN and 360 eV in the others. Each energy is corrected to zero pressure, by r²SCAN's stress and bulk modulus. The vibrations of form 2, form 3, form 4, form 5 and the saddle of hop 4 were run separately, in 142 minutes on an H100, and aren't among its listed runs.", "lab_check": "This method missed its lab check. The main method differed from the measured values of 12 energies of vacancies' formation and migration by 12% on average; 5 elements' activation energies of self-diffusion by 3% on average; 5 elements' diffusion coefficients at high temperatures by a factor of 6.9 on average (all too low); 7 tracers' activation energies in compounds by 27% on average (5 too high); and 4 tracers' diffusion coefficients in compounds by a factor of 110 on average (all too low). Those are in Al, Co, Cu, Mo, MoSi2, Ni2Si, Ni3Al, NiAl, TiAl and W, and we found no firm value for Ru, Rh or Ir. Only the compounds' tracers were outside our limits. Compounds were taken as exactly stoichiometric, though a slight excess of one element can move their energies by more than these misses.", "our_tests": "In r²SCAN, in five or six crystals of high symmetry, cells of over twice the size moved 24 single defects' formation energies by 2% on average (0.13 eV at most), and 10 vacancies' barriers by 2% (0.08 eV). One of those cells' 9 searches for an interstitial missed its lowest form, by 0.2 eV. Denser k-points moved such energies by under 1% on average, and prefactors by up to threefold. A second search, on another potential, repeated 20 of 20 defects' barriers, and VASP's single points differed on 13 by under 1% on average (0.04 eV at most). A search can still miss a lower form or route. ", "about": "As this defect travels it carries 1 Al atom with it and 2 Pt atoms the other way. A migration barrier is the highest saddle of the lowest route found on which the defect advances without end, over the lowest form that has the same atoms, which needn't lie on that route. How much it carries depends on its number too, so the activation energy adds its formation energy, with atoms taken from or given to the bulk. That is an effective energy at 300 °C, with the chemical potentials that the bulk's single defects set at the exact composition. Rates are from classical harmonic transition-state theory, with the forms in equilibrium with each other, and are poor for barriers under about 0.15 eV. All methods use r²SCAN's vibrations of all the free atoms, in which any mode under 1.0 THz counts as that, but for a saddle's unstable one. Diffusion is that of a walk on the listed hops. A hop with no prefactor of its own takes that of r²SCAN's limiting one, and a form with no vibrations of its own takes the entropy of r²SCAN's lowest. The walk's count of parallel paths can be threefold off. The temperatures stand for a working chip, an accelerated test and the hottest step in making its wiring, at zero pressure. The current's force isn't calculated here. Lengths are in Å, volumes in Å³, charges in e and moments in μB. Bader charges are rough, and are left out where the program found their basins unstable.", "search": {"about": "The potential tried hops of near atoms of either element into an empty site, and of two in a chain where one alone fell back. The defect had to stay within about 5 Å across, with at most three further misplaced atoms or empty sites. It sought no saddle over 7 eV. r²SCAN screened the likely hops by single points, and refined the lowest routes by climbing-image elastic bands.", "on the potential": {"forms": 209, "elastic bands": 379}, "in r²SCAN": {"single points": 43, "relaxations": 6, "elastic bands": 6}}, "effective formation energy of its lowest form, eV": {"r²SCAN": 3.88, "PBEsol": 3.74, "RPBE": 3.48, "spread": "0.40 eV, or 11% of their mean size"}, "binding energy of form 1 against its parts far apart (Pt vacancy and Al on Pt's site), in eV, positive if bound": {"r²SCAN": 0.1, "PBEsol": 0.11, "RPBE": 0.09}, "supercell": [[9.7591, 9.7591, 0.0], [9.7591, 0.0, 9.7591], [9.7591, -9.7591, 0.0]], "perfect crystal, in r²SCAN": {"Al": {"mean Bader charge": 2.21, "mean Bader volume": 4.8}, "Pt": {"mean Bader charge": -2.21, "mean Bader volume": 24.3}}, "forms, with energies over each method's lowest": [{"form": 1, "energy, eV": {"r²SCAN": 0.0, "PBEsol": 0.0, "RPBE": 0.0}, "in r²SCAN": {"parts": [{"part": "Pt vacancy", "neighbours": {"Al": "1 at 2.36, 1 at 2.56, 2 at 2.58, 1 at 2.61, 2 at 2.63", "Pt": "1 at 2.91, 1 at 2.93, 1 at 2.94, 1 at 2.96, 2 at 2.99"}, "neighbours in the perfect cell": {"Al": "6 at 2.61, 1 at 2.63", "Pt": "6 at 3.02"}, "neighbours' mean Bader charges": {"Al": 2.15, "Pt": -2.58}}, {"part": "Al on Pt's site", "neighbours": {"Al": "1 at 2.65, 2 at 2.74, 1 at 2.78, 1 at 2.81, 1 at 2.83, 1 at 2.85", "Pt": "1 at 2.80, 1 at 2.81, 1 at 2.84, 1 at 2.86, 1 at 2.88, 1 at 2.91"}, "Bader charge": 1.58, "Bader volume": 8.2}], "the parts' distances from each other, from an antisite's lattice site": [4.88], "structure": {"elements, in order": "Al65Pt62", "positions": [[13.8858, -5.6376, 4.1265], [3.3422, 0.7697, 1.7267], [11.4962, -6.3971, 0.7607], [20.2887, 1.7316, 3.3363], [8.9872, -0.7561, 4.1147], [8.0935, -4.1523, 1.675], [6.5675, -1.6984, 0.7558], [15.405, 6.5434, 3.1999], [9.0004, 4.1121, 4.0947], [8.0921, 0.761, 1.6857], [6.5681, 3.2088, 0.7541], [5.6744, 1.6836, 3.2075], [18.8046, -5.6739, 8.9614], [8.1164, 0.7778, 6.5748], [16.3174, -6.5613, 5.6629], [25.1956, 1.6966, 8.066], [18.7585, -0.7371, 4.1103], [8.0864, 5.6586, 1.6868], [16.3118, -1.6681, 0.7583], [15.3995, -3.2028, 3.2052], [13.8572, -0.7621, 4.1388], [12.9658, -4.0903, 1.687], [11.4381, -1.6668, 0.7573], [10.5196, -3.1827, 3.2159], [13.8608, -0.7549, 9.02], [12.958, -4.1185, 6.562], [11.4414, -1.6686, 5.6569], [20.2806, 6.5626, 8.0902], [13.8771, 4.1162, 4.1228], [12.9502, 0.7639, 1.6804], [11.4433, 3.187, 0.7646], [10.5107, 1.6966, 3.2038], [13.8743, 4.1214, 8.9854], [12.9241, 0.7604, 6.5827], [11.4151, 3.1924, 5.6368], [10.4232, 1.8189, 7.8552], [13.8845, 8.9894, 4.1148], [12.9723, 5.6176, 1.6838], [11.4773, 7.9513, 0.7486], [10.5154, 6.5836, 3.1882], [23.6243, -0.7689, 8.9909], [12.9503, 5.6393, 6.5397], [21.1902, -1.6727, 5.6159], [20.2623, -3.2069, 8.0559], [18.7584, -0.7672, 8.997], [17.8578, -4.1021, 6.5532], [16.3082, -1.6838, 5.6578], [15.4117, -3.2119, 8.0799], [18.7502, 4.1162, 4.118], [17.7024, 0.7572, 1.716], [16.3487, 3.1899, 0.7386], [15.3769, 1.673, 3.2095], [18.7523, 4.1115, 8.9892], [17.8251, 0.7582, 6.5695], [16.3052, 3.1991, 5.6435], [15.3732, 1.6748, 8.094], [18.6828, 8.9552, 8.9389], [17.8351, 5.6306, 6.5563], [16.3234, 8.0732, 5.6295], [15.3838, 6.5498, 8.0779], [23.657, 4.101, 8.9934], [22.7341, 0.7539, 6.5719], [21.2051, 3.2049, 5.6667], [20.2789, 1.6772, 8.0928], [10.4753, -9.0138, 0.6628], [11.4445, -5.6166, 3.2226], [12.9848, -8.0789, 4.1408], [13.9029, -6.5405, 1.6811], [5.6517, -4.1529, 0.741], [6.574, -0.7504, 3.1908], [8.0787, -3.2112, 4.113], [8.9961, -1.6873, 1.6832], [5.664, 0.7579, 0.739], [16.3307, -5.6336, 3.2029], [8.0808, 1.7418, 4.1962], [8.9937, 3.193, 1.6723], [15.408, -9.0088, 5.6432], [16.4232, -5.6508, 8.0273], [17.9368, -8.0782, 8.9974], [15.4026, -4.1169, 0.7637], [16.2916, -0.7737, 3.2281], [17.8494, -3.1719, 4.107], [18.8067, -1.5604, 1.639], [10.4991, -4.0924, 0.7642], [11.4408, -0.7479, 3.2097], [12.9619, -3.1978, 4.1332], [13.8775, -1.6747, 1.6836], [10.5189, -4.1216, 5.6446], [11.3785, -0.6797, 8.1926], [12.978, -3.2273, 8.9909], [13.8544, -1.6718, 6.5976], [10.5125, 0.7559, 0.7624], [11.4455, 4.1232, 3.1935], [12.9568, 1.6802, 4.1272], [13.8914, 3.1915, 1.6802], [10.4923, 0.7802, 5.6084], [21.1677, -5.6196, 8.0119], [12.7713, 1.6856, 9.1068], [13.8727, 3.1725, 6.5817], [10.5014, 5.6158, 0.7677], [21.193, -0.6395, 3.0404], [12.9216, 6.5793, 4.1209], [4.1481, -1.7113, 1.6855], [20.2138, -4.1864, 5.6184], [21.198, -0.7691, 8.0701], [22.6991, -3.2104, 8.9953], [23.6339, -1.6887, 6.5453], [15.4014, -4.1262, 5.6435], [16.3121, -0.7617, 8.0831], [17.8449, -3.2087, 9.005], [18.7646, -1.6703, 6.5481], [15.3828, 0.7708, 0.725], [16.3367, 4.1037, 3.1736], [17.8113, 1.6823, 4.1455], [9.1221, -6.7239, 1.6672], [15.3739, 0.751, 5.655], [16.3101, 4.1137, 8.0764], [17.8354, 1.6763, 8.9949], [18.7578, 3.1921, 6.5615], [15.3925, 5.6318, 5.6332], [26.0556, -0.7632, 8.0584], [17.8208, 6.5491, 9.0114], [9.015, -1.6998, 6.5513], [20.282, 0.7454, 5.6625], [21.1987, 4.1188, 8.0874], [22.7229, 1.685, 8.9965], [13.8817, -6.5562, 6.5714]]}}}, {"form": 2, "energy, eV": {"r²SCAN": 0.03, "PBEsol": 0.03, "RPBE": 0.03}, "in r²SCAN": {"parts": ["Pt vacancy", "Al on Pt's site"], "the parts' distances from each other, from an antisite's lattice site": [4.26], "its vibrations' entropy over form 1's, with thermal expansion, in k": -0.1, "its share of these defects at 300 °C": 0.23}}, {"form": 3, "energy, eV": {"r²SCAN": 0.06, "PBEsol": 0.06, "RPBE": 0.06}, "in r²SCAN": {"parts": ["Pt vacancy", "Al on Pt's site"], "the parts' distances from each other, from an antisite's lattice site": [4.88], "its vibrations' entropy over form 1's, with thermal expansion, in k": 0.1, "its share of these defects at 300 °C": 0.14}}, {"form": 4, "energy, eV": {"r²SCAN": 0.07, "PBEsol": 0.06, "RPBE": 0.07}, "in r²SCAN": {"parts": ["Pt vacancy", "Al on Pt's site"], "the parts' distances from each other, from an antisite's lattice site": [4.88], "its vibrations' entropy over form 1's, with thermal expansion, in k": 0.0, "its share of these defects at 300 °C": 0.12}}, {"form": 5, "energy, eV": {"r²SCAN": 0.09, "PBEsol": 0.09, "RPBE": 0.09}, "in r²SCAN": {"parts": ["Pt vacancy", "Al on Pt's site"], "the parts' distances from each other, from an antisite's lattice site": [4.26], "its vibrations' entropy over form 1's, with thermal expansion, in k": 0.1, "its share of these defects at 300 °C": 0.08}}, {"form": 6, "energy, eV": {"r²SCAN": 0.2, "PBEsol": 0.18, "RPBE": 0.18}, "in r²SCAN": {"parts": ["Pt vacancy", "Al on Pt's site"], "the parts' distances from each other, from an antisite's lattice site": [4.88]}}], "hops, with energies likewise": [{"hop": 1, "from form": 1, "to form": 3, "moves": ["Al goes 2.35 Å, from Pt's site to Al's site", "Al goes 2.27 Å along about ⟨1-11⟩, from Al's site to Pt's site"], "saddle, eV": {"r²SCAN": 0.95, "PBEsol": 0.87, "RPBE": 0.8}}, {"hop": 2, "from form": 2, "to form": 5, "moves": ["Al goes 2.58 Å along about ⟨120⟩, from Pt's site to Al's site", "Al goes 2.41 Å, from Al's site to Pt's site"], "saddle, eV": {"r²SCAN": 1.13, "PBEsol": 1.03, "RPBE": 0.95}}, {"hop": 3, "from form": 6, "to form": 4, "moves": ["Al goes 2.45 Å along about ⟨012⟩, from Al's site to Pt's site", "Al goes 2.3 Å along about ⟨01-2⟩, from Pt's site to Al's site"], "saddle, eV": {"r²SCAN": 1.15, "PBEsol": 1.02, "RPBE": 0.96}}, {"hop": 4, "from form": 4, "to form": 2, "moves": ["Pt goes 2.91 Å, from Pt's site to Pt's site"], "saddle, eV": {"r²SCAN": 2.45, "PBEsol": 2.43, "RPBE": 2.14}, "r²SCAN Vineyard prefactor from form 1, THz": 11.0}, {"hop": 5, "from form": 3, "to form": 6, "moves": ["Pt goes 2.88 Å, from Pt's site to Pt's site"], "saddle, eV": {"r²SCAN": 2.52, "PBEsol": 2.48, "RPBE": 2.2}, "r²SCAN Vineyard prefactor from form 1, THz": 17.0}, {"hop": 6, "from form": 5, "to form": 1, "moves": ["Pt goes 2.9 Å, from Pt's site to Pt's site"], "saddle, eV": {"r²SCAN": 2.51, "PBEsol": 2.49, "RPBE": 2.2}, "r²SCAN Vineyard prefactor from form 1, THz": 12.0}], "directions": {"in any direction": {"the hops in one period of r²SCAN's route, each in some orientation and sense": [5, 3, 4, 2, 6, 1, 5, 3, 4, 2, 6, 1, 5, 3, 4, 2, 6, 1], "limiting hop": {"r²SCAN": 5, "PBEsol": 6, "RPBE": 5}, "migration barrier, eV": {"r²SCAN": 2.52, "PBEsol": 2.49, "RPBE": 2.2, "spread": "0.33 eV, or 14% of their mean size"}, "activation energy, with its formation, eV": {"r²SCAN": 6.4, "PBEsol": 6.23, "RPBE": 5.68, "spread": "0.73 eV, or 12% of their mean size"}, "r²SCAN migration volume": 5.8, "rates": {"r²SCAN unstable mode, i THz": 2.6, "r²SCAN Vineyard prefactor from form 1, in the fixed cell, THz": 17.0, "prefactor with thermal expansion, as used, THz": 250.0, "prefactor in a method with another limiting hop or lowest form, from r²SCAN's vibrations of those, with thermal expansion, as used, THz": {"PBEsol": 220.0}, "log10 of the passages over one such saddle each way, per second, over the number of defects in the lowest form": {"100 °C": {"r²SCAN": -19.7, "PBEsol": -19.3, "RPBE": -15.3, "spread": 4.4}, "300 °C": {"r²SCAN": -7.8, "PBEsol": -7.6, "RPBE": -4.9, "spread": 2.9}, "400 °C": {"r²SCAN": -4.5, "PBEsol": -4.3, "RPBE": -2.0, "spread": 2.5}}}, "log10 of the defect's own diffusion coefficient at 300 °C, in cm²/s": {"r²SCAN": -24.1, "PBEsol": -23.9, "RPBE": -21.3}, "limiting saddle, in r²SCAN": {"moving atoms": [{"element": "Pt", "off the straight line": 0.32, "neighbours": {"Al": "1 at 2.35, 2 at 2.44, 1 at 2.55, 1 at 2.61", "Pt": "1 at 2.69"}, "Bader charge": -2.17, "Bader volume": 27.4}], "structure": {"elements, in order": "Al65Pt62", "positions": [[13.8716, -5.6406, 4.1154], [3.319, 0.7646, 1.7269], [11.4732, -6.4289, 0.762], [20.2734, 1.7277, 3.3226], [8.987, -0.7651, 4.1118], [8.0933, -4.1354, 1.6734], [6.5672, -1.6849, 0.7542], [15.3975, 6.5637, 3.2116], [9.0041, 4.1258, 4.1011], [8.0905, 0.7542, 1.6762], [6.5756, 3.1748, 0.7626], [5.659, 1.6776, 3.2022], [18.8122, -5.594, 8.9741], [8.03, 0.7229, 6.598], [16.3232, -6.5635, 5.633], [25.1476, 1.7555, 7.9809], [18.7556, -0.7319, 4.1037], [8.1273, 5.587, 1.7071], [16.3594, -1.9593, 1.0548], [15.3568, -3.2276, 3.2603], [13.8515, -0.7498, 4.125], [12.9547, -4.0963, 1.6985], [11.4398, -1.6611, 0.7531], [10.508, -3.1801, 3.216], [13.8596, -0.7642, 9.0104], [12.9393, -4.1091, 6.5572], [11.4388, -1.6684, 5.6599], [20.2618, 6.5718, 8.0908], [13.8792, 4.1327, 4.116], [12.9938, 0.7489, 1.637], [11.476, 3.1812, 0.7564], [10.526, 1.6821, 3.1813], [13.8731, 4.1084, 8.9804], [12.932, 0.751, 6.576], [11.4412, 3.2215, 5.596], [10.5426, 1.7424, 7.9128], [13.8807, 8.9871, 4.1305], [12.9865, 5.6099, 1.6733], [11.4831, 7.9427, 0.742], [10.5151, 6.5791, 3.1767], [23.5596, -0.7646, 9.0102], [12.9741, 5.6628, 6.5442], [21.2027, -1.6613, 5.6107], [20.2831, -3.1817, 8.0588], [18.7548, -0.7595, 8.9899], [17.8454, -4.102, 6.5398], [16.309, -1.6884, 5.672], [15.405, -3.1975, 8.0792], [18.7323, 4.1192, 4.1149], [17.5809, 0.7252, 1.5999], [16.3382, 3.2146, 0.7278], [15.3686, 1.6767, 3.246], [18.7577, 4.0983, 8.9819], [17.8266, 0.7627, 6.5572], [16.3024, 3.2152, 5.6434], [15.3702, 1.6812, 8.095], [18.5363, 8.9705, 8.8818], [17.8115, 5.6619, 6.5706], [16.3447, 8.1362, 5.6694], [15.4156, 6.6146, 8.1515], [23.666, 4.0892, 9.0034], [22.7497, 0.7451, 6.5697], [21.1845, 3.2097, 5.6589], [20.286, 1.6928, 8.0797], [10.4152, -9.0553, 0.671], [11.4193, -5.6189, 3.218], [12.9722, -8.0809, 4.1385], [13.8786, -6.5565, 1.6852], [5.6488, -4.1175, 0.7581], [6.5618, -0.758, 3.1812], [8.0688, -3.2005, 4.1063], [8.9991, -1.6819, 1.6745], [5.652, 0.7546, 0.7376], [16.3225, -5.6534, 3.2045], [8.0864, 1.6729, 4.1227], [9.0171, 3.1796, 1.6708], [15.4134, -9.0132, 5.6427], [16.3432, -5.6338, 8.0738], [18.0065, -7.9919, 8.9824], [18.7597, -6.5243, 6.519], [15.3731, -4.2043, 0.7983], [16.2827, -0.7361, 3.2443], [17.8374, -3.163, 4.0923], [18.8401, -1.5677, 1.6371], [10.5072, -4.0894, 0.7634], [11.4394, -0.752, 3.1889], [12.94, -3.1994, 4.1361], [13.8855, -1.6465, 1.6865], [10.4904, -4.1075, 5.6442], [11.3715, -0.7008, 8.2026], [12.9792, -3.2313, 8.9847], [13.8576, -1.6712, 6.5813], [10.5147, 0.7599, 0.7433], [11.4601, 4.1336, 3.1685], [12.9466, 1.6825, 4.117], [13.9582, 3.1201, 1.6711], [10.5182, 0.742, 5.6025], [21.2279, -5.5968, 8.0345], [12.8095, 1.6702, 9.1072], [13.8684, 3.1811, 6.562], [10.5087, 5.6012, 0.753], [21.1874, -0.6469, 3.0461], [12.9354, 6.5856, 4.109], [4.136, -1.6988, 1.6808], [20.2777, -4.0983, 5.6068], [21.1861, -0.7549, 8.0572], [22.714, -3.2013, 9.0127], [23.6983, -1.684, 6.597], [15.3958, -4.1319, 5.6544], [16.3124, -0.7555, 8.0817], [17.8429, -3.1936, 8.9924], [18.7585, -1.6735, 6.5432], [16.1209, -0.1146, -0.3888], [16.3224, 4.1248, 3.173], [17.7905, 1.6753, 4.1215], [9.0933, -6.7246, 1.6763], [15.373, 0.7596, 5.6741], [16.3023, 4.1125, 8.0804], [17.8376, 1.6761, 8.9861], [18.7425, 3.2051, 6.5547], [15.4003, 5.6671, 5.6487], [17.8083, 6.5435, 9.0315], [8.9776, -1.6824, 6.568], [20.278, 0.7469, 5.6542], [21.2058, 4.1239, 8.0827], [22.7507, 1.6761, 9.0082], [13.8482, -6.5318, 6.5375]]}}}}, "for reference, copper's vacancy, calculated alike": {"migration barrier, eV": {"r²SCAN": 0.81, "PBEsol": 0.82, "RPBE": 0.69}, "activation energy, with its formation, eV": {"r²SCAN": 1.96, "PBEsol": 2.07, "RPBE": 1.68}}, "run_times": ["r²SCAN relaxation of the crystal, and its stresses in each functional, in our DFT code (8 atoms): 62 s on 16 vCPUs (AMD EPYC).", "r²SCAN relaxation in our DFT code (128 atoms): 7 s on one H200.", "r²SCAN single point, with a search for lower electronic states, in our DFT code (128 atoms): 23 s on one H200.", "PBEsol single point, with a search for lower electronic states, in our DFT code (128 atoms): 15 s on one H200.", "RPBE single point, with a search for lower electronic states, in our DFT code (128 atoms): 13 s on one H200.", "r²SCAN vibrations in our DFT code, 2 runs (128 atoms): 16 s each on one H200.", "search for forms and paths on a learned potential (127 atoms): 3,339 s on 16 vCPUs (AMD EPYC).", "r²SCAN single points on proposed structures in our DFT code, 8 runs (127 atoms): 47 to 1,563 s each on 16 vCPUs (AMD EPYC, Intel Xeon).", "r²SCAN relaxation in our DFT code, 6 runs (127 atoms): 11 to 15 s each on one H100.", "r²SCAN climbing-image elastic band in our DFT code, 6 runs (127 atoms): 33 to 39 s each on one H100.", "r²SCAN single point, with a search for lower electronic states, in our DFT code, 12 runs (127 atoms): 24 to 38 s each on one H100.", "PBEsol single point, with a search for lower electronic states, in our DFT code, 12 runs (127 atoms): 15 to 27 s each on one H100.", "RPBE single point, with a search for lower electronic states, in our DFT code, 12 runs (127 atoms): 14 to 27 s each on one H100.", "r²SCAN vibrations, for some of the atoms, in our DFT code, 18 runs (127 atoms): 4,591 to 16,007 s each on 16 vCPUs (AMD EPYC, AMD EPYC 9755, Intel Xeon, Intel Xeon 6975P-C).", "r²SCAN vibrations, for some of the atoms, in our DFT code, 6 runs (127 atoms): 201 to 223 s each on one H100."]}